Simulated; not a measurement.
{"property": "nucleation of a metal on a surface: a small cluster", "metal": "Rh", "atoms": 2, "substrate": "bare Ge(100), with buckled dimers (p(2×2))", "series": ["Rh clusters on bare Ge(100), with buckled dimers (p(2×2)), by the number of atoms", "Clusters of 2 atoms on bare Ge(100), with buckled dimers (p(2×2)), by the metal", "Clusters of 2 Rh atoms, by the substrate"], "slab": "The slab was cut from the bulk crystal, with 7 atomic layers and an H-capped back. The lowest 2 layers and their H are held. Its cell has 72 atoms. The p(2×2) buckling stands in for the real face's closely related c(4×2).", "method": "Plane-wave PAW DFT, with a dipole correction, a 2×2 k-mesh shifted off Γ and 0.03 eV of Gaussian smearing, from which the energies are extrapolated to none. r²SCAN+rVV10 (cutoff 510 eV) chose the structures. PBEsol (510 eV) and rev-vdW-DF2 (510 eV) relaxed those again wherever they give a value, with no wider search. All are on r²SCAN+rVV10's lattice. HSE06+D3(BJ) (510 eV) gives single points on r²SCAN+rVV10's structures. In the DFT code each final energy had a search for lower electronic states with collinear spins, which doesn't try every magnetic order. There is no spin–orbit, zero-point or thermal term, and no vibrations were calculated. The free atom is in each method's lowest state, which needn't be the real atom's.", "search": "The learned potentials PET-MAD-S v1.6.0 and PET-OMat-S v1.0.0 (with D3) and a third one relaxed 486 random, grown and altered starts, some of them as deep as the lone adatom, and any that split or came within 4.3 Å of its periodic image was dropped. r²SCAN+rVV10 at 450 eV on a 1×1 k-mesh shifted off Γ began to relax 16 of their low structures, and went on with 4, of which 2 had the full settings. A potential also chose some of the relaxations' steps, but every structure here ends on DFT's own forces (at most 0.06 eV/Å, or 0.08 in the other relaxed methods). The lone adatom was relaxed from a structure that another search had found.", "definitions": "On the learned potentials most of this metal's clusters break bonds of this surface, so flat and heaped ones aren't compared. The energies are of the lowest structure that was met by relaxing clusters onto the surface, and include any reaction, so the binding against free atoms is only a lower bound. A positive binding is a gain.", "known_errors": "This method missed our own marks against measurements. In r²SCAN+rVV10, dimers' binding on metals had a median error of 47% (0.09 eV; always guessing the measured median gives 34%), too strong in 6 of 14, with the right sign in 10 of 11 changes over 0.1 eV. Lone atoms' binding, nearly all on metals, had a median error of 26% (0.53 eV; always guessing the measured median gives 15%), too strong in 21 of 26, with the right sign in 48 of 62 changes over 0.1 eV. Whether the flat cluster of six is the lower gave the observed wetting in 50 of 59 pairs, and wrongly said 'wets' in 9 and 'does not wet' in 0, while guessing that metals alone are wetted gets 50. No nitride, silica or passivated face was among these. A search of twice the effort from another seed, on 5 random pairs of this sort, ended over 0.1 eV lower for 3 of 10 structures and as much higher for 1 (by at most 0.6 eV, or 4% of that one's binding against free atoms).", "doubts": ["Some of these results are doubtful; see the notes after them."], "energies_eV": {"binding per atom, against lone adatoms": {"r²SCAN+rVV10": -0.33, "PBEsol": -0.49, "rev-vdW-DF2": -0.39, "HSE06+D3(BJ)": -0.21}, "energy per atom over the bulk metal": {"r²SCAN+rVV10": 0.07, "PBEsol": -0.14, "rev-vdW-DF2": -0.03}, "binding per atom, against free atoms": {"r²SCAN+rVV10": 5.72, "PBEsol": 6.81, "rev-vdW-DF2": 6.14, "HSE06+D3(BJ)": 5.08}}, "agreement_on_the_sign": {"binding per atom, against lone adatoms": "all 4 methods agree"}, "structures_in_r²SCAN+rVV10": {"surface_cell_ang": [[11.31, 0.0], [0.0, 11.31]], "lowest": {"shape": "a line", "distances_between_neighbours_ang": [2.81], "each_atom's_nearest_in_the_slab_ang": ["Ge 2.36, Ge 2.51, Ge 2.59, Ge 2.59, Ge 2.62, Ge 2.66", "Ge 2.37, Ge 2.38, Ge 2.40, Ge 2.62, Ge 2.67"], "heights_over_the_clean_slab's_highest_atom_but_H_ang": [-2.14, -1.72], "slab_bonds_parted": {"Ge–Ge": 4}, "largest_move_of_a_slab_atom_but_H_ang": 2.27, "bader_charge_e": -1.03, "atoms'_Hirshfeld_moments_muB": [0.0, 0.0], "moment_of_the_cell_muB": 0.0, "highest_filled_and_lowest_empty_level_on_the_mesh_from_the_vacuum_eV": [-4.74, -4.44], "binding_within_the_cluster_lifted_off_and_frozen_eV": 1.7, "binding_of_that_frozen_cluster_to_the_slab_eV": 9.74, "distance_to_its_periodic_image_ang": 8.6, "atoms_from_its_middle_ang": ["Rh 1.35 -0.31 -0.21", "Rh -1.35 0.31 0.21"], "nearest_slab_atoms_ang": ["Ge 1.11 -0.21 -2.55", "Ge -3.18 1.21 -1.01", "Ge -0.72 -1.75 -0.79", "Ge -2.14 0.27 2.48", "Ge 2.82 1.68 -0.64", "Ge 3.85 -0.43 0.46", "Ge 1.35 -2.84 0.43", "Ge 0.51 2.13 0.46", "Ge -2.48 -1.86 1.28", "Ge 0.49 0.45 2.27", "Ge 2.34 -1.38 2.17"]}}, "states_in_HSE06+D3(BJ)": {"lowest": {"moment_of_the_cell_muB": 0.0, "highest_filled_and_lowest_empty_level_on_the_mesh_from_the_vacuum_eV": [-4.76, -4.26]}, "clean slab": {"band_edges_from_the_vacuum_on_a_2x2_mesh_through_Gamma_eV": [-5.05, -4.41]}}, "lone_adatom": {"binding_against_the_free_atom_eV": {"r²SCAN+rVV10": 6.04, "PBEsol": 7.3, "rev-vdW-DF2": 6.53, "HSE06+D3(BJ)": 5.29}, "in_r²SCAN+rVV10": {"each_atom's_nearest_in_the_slab_ang": ["Ge 2.34, Ge 2.59, Ge 2.60"], "heights_over_the_clean_slab's_highest_atom_but_H_ang": [-2.15], "slab_bonds_parted": {"Ge–Ge": 2}, "largest_move_of_a_slab_atom_but_H_ang": 1.14, "bader_charge_e": -0.5, "atoms'_Hirshfeld_moments_muB": [0.0], "moment_of_the_cell_muB": 0.0, "work_function_eV": 4.45}}, "free_atom's_unpaired_electrons": {"r²SCAN+rVV10": 3.0, "PBEsol": 3.0, "rev-vdW-DF2": 3.0, "HSE06+D3(BJ)": 3.0}, "bulk_metal_cohesive_energy_eV": {"r²SCAN+rVV10": 5.79, "PBEsol": 6.67, "rev-vdW-DF2": 6.11}, "clean_slab_in_r²SCAN+rVV10": {"band_edges_from_the_vacuum_on_a_2x2_mesh_through_Gamma_eV": [-4.95, -4.65]}, "notes_on_the_results": {"doubts": ["The lone adatom lies 2.1 Å below the slab's highest atom but H, and so in the surface or a hollow of it.", "An atom of the lowest cluster lies 2.1 Å below the slab's highest atom but H, and so in the surface or a hollow of it.", "The cluster that the energies use lies wholly beneath the slab's top layer, so they say nothing of how the metal binds to this surface or wets it.", "On the learned potentials, bonds of the slab parted under 100% of the clusters of four that were let down on it. Such structures are many, so a lower one may well have been missed, for the lone adatom too."]}, "run_times": ["relaxations with a learned potential, and not DFT, 3 runs (73 to 74 atoms): 5 to 12 s each on one shared H100.", "search for a cluster's structures on the learned potential PET-MAD-S v1.6.0, 2 runs (73 to 74 atoms): 200 to 909 s each on 8 vCPUs (AMD EPYC).", "search for a cluster's structures on the learned potential PET-OMat-S v1.0.0, 2 runs (73 to 74 atoms): 199 to 755 s each on 8 vCPUs (AMD EPYC).", "r²SCAN+rVV10 points of a first look at a cluster, in the DFT code, 11 runs (73 to 74 atoms): 131 to 342 s each on 8 vCPUs (AMD EPYC, Intel Xeon).", "r²SCAN+rVV10 points of a first look at a cluster (first steps chosen on PET-MAD-S v1.6.0, corrected to them), in the DFT code, 2 runs (73 to 74 atoms): 165 to 349 s each on 8 vCPUs (AMD EPYC, Intel Xeon).", "r²SCAN+rVV10 points of a first look at a cluster (first steps chosen on PET-OMat-S v1.0.0, corrected to them), in the DFT code, 3 runs (73 to 74 atoms): 140 to 285 s each on 8 vCPUs (AMD EPYC, Intel Xeon).", "r²SCAN+rVV10 points that relax a cluster (first steps chosen on PET-OMat-S v1.0.0, corrected to them), in the DFT code, 3 runs (73 to 74 atoms): 55 to 183 s each on 8 vCPUs (AMD EPYC, Intel Xeon).", "r²SCAN+rVV10 points that relax a cluster, with the search for lower states (first steps chosen on PET-OMat-S v1.0.0, corrected to them), in the DFT code (74 atoms): 709 s on 16 vCPUs (Intel Xeon).", "search for a cluster's structures at the lone adatom's depth, on the learned potential PET-MAD-S v1.6.0, 2 runs (74 atoms): 86 to 148 s each on 16 vCPUs (AMD EPYC, Intel Xeon).", "search for a cluster's structures at the lone adatom's depth, on the learned potential PET-OMat-S v1.0.0, 2 runs (74 atoms): 70 to 100 s each on 16 vCPUs (AMD EPYC).", "r²SCAN+rVV10 points of a first look at a cluster (first steps chosen on PET-MAD-S v1.6.0, corrected to them), in the DFT code, 4 runs (74 atoms): 25 to 34 s each on one H100.", "r²SCAN+rVV10 points of a first look at a cluster (first steps chosen on PET-OMat-S v1.0.0, corrected to them), in the DFT code, 4 runs (74 atoms): 18 to 29 s each on one H100.", "r²SCAN+rVV10 points that relax a cluster (first steps chosen on PET-OMat-S v1.0.0, corrected to them), in the DFT code, 2 runs (74 atoms): 13 to 17 s each on one H100.", "r²SCAN+rVV10 points that relax a cluster (first steps chosen on PET-MAD-S v1.6.0, corrected to them), in the DFT code (74 atoms): 29 s on one H100.", "r²SCAN+rVV10 points that relax a cluster, with the search for lower states (first steps chosen on PET-OMat-S v1.0.0, corrected to them), in the DFT code (74 atoms): 41 s on one H100.", "PBEsol points that relax a cluster, with the search for lower states (first steps chosen on PET-OMat-S v1.0.0, corrected to them), in the DFT code (74 atoms): 39 s on one H100.", "rev-vdW-DF2 points that relax a cluster, with the search for lower states (first steps chosen on PET-OMat-S v1.0.0, corrected to them), in the DFT code (74 atoms): 25 s on one H100.", "HSE06+D3(BJ) single point of a cluster on its slab, with the search for lower states, in the DFT code, 2 runs (73 to 74 atoms): 51 to 95 s each on one H100.", "r²SCAN+rVV10 single points of a cluster lifted off its slab, with the search for lower states, in the DFT code (2 atoms): 25 s on one H100.", "r²SCAN+rVV10 relaxation of a clean slab (72 atoms): 172 s on 16 vCPUs (AMD EPYC).", "test of whether clusters break a slab's bonds, on the learned potential PET-MAD-S v1.6.0 (76 atoms): 431 s on 4 vCPUs (AMD EPYC).", "test of whether clusters break a slab's bonds, on the learned potential PET-OMat-S v1.0.0 (76 atoms): 399 s on 4 vCPUs (AMD EPYC).", "drawing of a cluster's random starts, 5 runs (73 to 75 atoms): 2 to 3 s each on 4 vCPUs (AMD EPYC).", "r²SCAN+rVV10 points that relax a cluster (first steps chosen on PET-MAD-S v1.6.0, corrected to them), in the DFT code (73 atoms): 231 s on 8 vCPUs (AMD EPYC).", "r²SCAN+rVV10 points that relax a cluster, in the DFT code (73 atoms): 160 s on 8 vCPUs (Intel Xeon).", "r²SCAN+rVV10 points that relax a cluster, with the search for lower states (first steps chosen on PET-MAD-S v1.6.0, corrected to them), in the DFT code (73 atoms): 415 s on 16 vCPUs (AMD EPYC).", "r²SCAN+rVV10 points that relax a cluster, with the search for lower states, in the DFT code (73 atoms): 624 s on 16 vCPUs (Intel Xeon).", "PBEsol relaxation of a clean slab, 2 runs (72 atoms): 30 to 645 s each on 16 vCPUs (AMD EPYC, Intel Xeon).", "PBEsol points that relax a cluster, with the search for lower states (first steps chosen on PET-MAD-S v1.6.0, corrected to them), in the DFT code (73 atoms): 256 s on 16 vCPUs (AMD EPYC).", "rev-vdW-DF2 relaxation of a clean slab, 2 runs (72 atoms): 38 to 236 s each on 16 vCPUs (AMD EPYC).", "rev-vdW-DF2 points that relax a cluster, with the search for lower states (first steps chosen on PET-MAD-S v1.6.0, corrected to them), in the DFT code (73 atoms): 252 s on 16 vCPUs (AMD EPYC).", "HSE06+D3(BJ) single point of a cluster on its slab, with the search for lower states, in the DFT code (73 atoms): 48 s on one H200.", "r²SCAN+rVV10 points that relax a cluster, with the search for lower states, in the DFT code, 2 runs (73 atoms): 19 to 22 s each on one H100.", "PBEsol points that relax a cluster, with the search for lower states, in the DFT code (73 atoms): 27 s on one H100.", "rev-vdW-DF2 points that relax a cluster, with the search for lower states, in the DFT code (73 atoms): 22 s on one H100.", "r²SCAN+rVV10 single point of a clean slab, with the search for lower states, in the DFT code (72 atoms): 139 s on 16 vCPUs (AMD EPYC).", "r²SCAN+rVV10 states of a free atom in the DFT code (1 atoms): 51 s on 8 vCPUs (AMD EPYC).", "r²SCAN+rVV10 relaxation of a bulk metal in the DFT code (1 atoms): 11 s on 8 vCPUs (AMD EPYC).", "r²SCAN+rVV10 single point of a clean slab, for its band edges, in the DFT code (72 atoms): 9 s on one H200.", "PBEsol single point of a clean slab, with the search for lower states, in the DFT code (72 atoms): 320 s on 16 vCPUs (Intel Xeon).", "PBEsol states of a free atom in the DFT code (1 atoms): 18 s on 8 vCPUs (AMD EPYC).", "PBEsol relaxation of a bulk metal in the DFT code (1 atoms): 8 s on 8 vCPUs (AMD EPYC).", "rev-vdW-DF2 single point of a clean slab, with the search for lower states, in the DFT code (72 atoms): 114 s on 16 vCPUs (AMD EPYC).", "rev-vdW-DF2 states of a free atom in the DFT code (1 atoms): 38 s on 8 vCPUs (AMD EPYC).", "rev-vdW-DF2 relaxation of a bulk metal in the DFT code (1 atoms): 8 s on 8 vCPUs (AMD EPYC).", "HSE06+D3(BJ) single point of a clean slab, with the search for lower states, in the DFT code (72 atoms): 42 s on one H200.", "HSE06+D3(BJ) states of a free atom in the DFT code (1 atoms): 57 s on 8 vCPUs (AMD EPYC).", "HSE06+D3(BJ) single point of a clean slab, for its band edges, in the DFT code (72 atoms): 19 s on one H200."]}